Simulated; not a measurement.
{"formula": "GeAsS", "space_group": "Pnna", "property": "phonon spectrum", "method": {"name": "harmonic phonons by finite displacements in r²SCAN+rVV10", "program": "The DFT code for the forces and phonopy 4.13 for the dynamical matrices, with our own scripts for the force constants, their interpolation and the sums", "known_error": "In our tests of r²SCAN on insulators without moments, the highest optical frequency at Γ, without any longitudinal shift, was typically 1.3% from the measured one (91 crystals) and the entropy at 298 K 1.2% (62), with nine in ten within about 6 and 4%, but one soft polar mode was 30% too low. Those tests had phonopy's usual interpolation, and not this one, which hasn't been tested against measurement. It's least sure for the softest sound waves, which it can make too stiff or too soft, and so for the displacements, above all in layers, chains or molecules."}, "notes": ["The force constants are from frozen waves at 8 distinct wavevectors, on a superlattice that is at least 9 Å across. One further wave was calculated apart, and the interpolation doesn't use it.", "The LO–TO splitting is from Born charges and ε∞ found by perturbation theory with r²SCAN.", "The sums over the modes are given whether or not the crystal survives to each temperature, and leave out anharmonicity and thermal expansion.", "An instability between the calculated wavevectors could be missed, as could a weak one to a uniform strain.", "The Debye temperature is that of a Debye spectrum with the same mean frequency, and can lie far from the usual one, which rests on the sound waves.", "Wavevectors q are in the reciprocal axes of the conventional cell.", "The remaining notes are on the crystal's structure and ground state.", "The gap in r²SCAN+rVV10 is typically 20 to 30% too narrow, by our tests."], "caution": "Some of these results are doubtful; see the notes after them.", "structure": {"cell": {"a": 4.981, "b": 10.004, "c": 11.635}, "sites": [["Ge", "4c", 0.25, 0, 0.2373], ["Ge", "4d", 0.6909, 0.25, 0.25], ["As", "8e", 0.0814, 0.5897, 0.8751], ["S", "8e", 0.0743, 0.651, 0.3811]], "relaxed_in": "r²SCAN+rVV10", "starting_structure": "a guess, made by putting other elements into another crystal's structure, and relaxing or resizing it with learned potentials"}, "values": {"has_imaginary_modes": false, "highest_frequency_cm-1": 416, "optical_frequencies_at_gamma_cm-1": [30, 35, 47, 47, 50, 63, 64, 79, 89, 98, 99, 101, 103, 108, 108, 109, 111, 112, 113, 114, 116, 143, 147, 154, 156, 157, 158, 159, 163, 167, 172, 172, 176, 217, 219, 219, 220, 220, 220, 236, 236, 238, 238, 238, 238, 240, 243, 250, 251, 272, 272, 284, 284, 346, 347, 349, 349, 366, 367, 371, 373, 379, 382, 386, 388, 389, 391, 409, 416], "frequencies_at_zone_boundary_cm-1": {"q = (0, 0, 1/2)": [17, 17, 28, 28, 32, 32, 48, 48, 64, 64, 84, 84, 99, 99, 101, 101, 108, 108, 110, 110, 113, 113, 114, 114, 145, 145, 155, 155, 157, 157, 162, 162, 169, 169, 174, 174, 218, 218, 220, 220, 220, 220, 236, 236, 238, 238, 238, 238, 242, 242, 251, 251, 272, 272, 284, 284, 346, 346, 349, 349, 367, 367, 371, 371, 381, 381, 387, 387, 390, 390, 416, 416], "q = (0, 1/2, 0)": [27, 27, 41, 41, 52, 52, 62, 62, 70, 70, 71, 71, 88, 88, 90, 90, 108, 108, 108, 108, 118, 118, 118, 118, 147, 147, 150, 150, 156, 156, 158, 158, 174, 174, 177, 177, 215, 215, 219, 219, 230, 230, 231, 231, 239, 239, 239, 239, 244, 244, 245, 245, 280, 280, 281, 281, 350, 350, 350, 350, 369, 369, 370, 370, 382, 382, 386, 386, 399, 399, 407, 407], "q = (0, 1/2, 1/2)": [27, 27, 40, 40, 56, 56, 58, 58, 70, 70, 72, 72, 88, 88, 90, 90, 106, 106, 109, 109, 118, 118, 118, 118, 147, 147, 150, 150, 154, 154, 159, 159, 174, 174, 178, 178, 216, 216, 217, 217, 230, 230, 230, 230, 238, 238, 239, 239, 244, 244, 244, 244, 280, 280, 280, 280, 350, 350, 350, 350, 368, 368, 369, 369, 383, 383, 385, 385, 401, 401, 406, 406], "q = (1/2, 0, 0)": [44, 44, 50, 50, 55, 55, 71, 71, 72, 72, 72, 72, 87, 87, 94, 94, 103, 103, 105, 105, 110, 110, 117, 117, 132, 132, 156, 156, 159, 159, 166, 166, 173, 173, 177, 177, 218, 218, 222, 222, 227, 227, 229, 229, 230, 230, 238, 238, 255, 255, 257, 257, 280, 280, 282, 282, 348, 348, 353, 353, 366, 366, 370, 370, 388, 388, 389, 389, 390, 390, 393, 393], "q = (1/2, 0, 1/2)": [46, 46, 51, 51, 55, 55, 70, 70, 70, 70, 74, 74, 87, 87, 94, 94, 103, 103, 105, 105, 110, 110, 117, 117, 132, 132, 155, 155, 159, 159, 168, 168, 174, 174, 176, 176, 218, 218, 222, 222, 227, 227, 230, 230, 230, 230, 238, 238, 255, 255, 257, 257, 280, 280, 282, 282, 348, 348, 353, 353, 366, 366, 370, 370, 388, 388, 389, 389, 390, 390, 393, 393], "q = (1/2, 1/2, 0)": [54, 54, 54, 54, 65, 65, 65, 65, 78, 78, 78, 78, 85, 85, 85, 85, 98, 98, 98, 98, 120, 120, 120, 120, 133, 133, 133, 133, 169, 169, 169, 169, 177, 177, 177, 177, 222, 222, 222, 222, 225, 225, 225, 225, 235, 235, 235, 235, 256, 256, 256, 256, 281, 281, 281, 281, 349, 349, 349, 349, 369, 369, 369, 369, 387, 387, 387, 387, 392, 392, 392, 392], "q = (1/2, 1/2, 1/2)": [55, 55, 55, 55, 64, 64, 66, 66, 77, 77, 79, 79, 84, 84, 85, 85, 98, 98, 98, 98, 119, 119, 120, 120, 132, 132, 134, 134, 168, 168, 170, 170, 172, 172, 181, 181, 222, 222, 222, 222, 225, 225, 225, 225, 235, 235, 236, 236, 255, 255, 256, 256, 281, 281, 281, 281, 349, 349, 349, 349, 368, 368, 370, 370, 387, 387, 388, 388, 390, 390, 392, 392]}, "dispersion_cm-1": {"(ζ, 0, 0)": {"ζ = 0": [0, 0, 0, 30, 35, 47, 47, 50, 63, 63, 79, 89, 98, 99, 101, 103, 108, 108, 109, 111, 112, 113, 113, 116, 147, 153, 153, 156, 157, 158, 159, 163, 167, 172, 172, 176, 217, 219, 219, 219, 220, 221, 236, 236, 238, 238, 238, 238, 243, 250, 250, 251, 272, 272, 284, 284, 347, 349, 349, 358, 366, 367, 371, 373, 379, 382, 386, 389, 391, 392, 409, 416], "ζ = 1/4*": [28, 40, 48, 56, 57, 59, 62, 65, 71, 71, 76, 79, 86, 86, 96, 96, 99, 99, 100, 103, 115, 116, 119, 119, 136, 140, 150, 150, 156, 160, 164, 166, 173, 178, 178, 179, 215, 216, 222, 223, 224, 224, 234, 234, 235, 235, 238, 238, 247, 248, 254, 256, 275, 275, 284, 284, 348, 350, 351, 355, 369, 369, 369, 370, 383, 385, 388, 389, 390, 391, 399, 404], "ζ = 1/2": [44, 44, 50, 50, 55, 55, 71, 71, 72, 72, 72, 72, 87, 87, 94, 94, 103, 103, 105, 105, 110, 110, 117, 117, 132, 132, 156, 156, 159, 159, 166, 166, 173, 173, 177, 177, 218, 218, 222, 222, 227, 227, 229, 229, 230, 230, 238, 238, 255, 255, 257, 257, 280, 280, 282, 282, 348, 348, 353, 353, 366, 366, 370, 370, 388, 388, 389, 389, 390, 390, 393, 393]}, "(0, ζ, 0)": {"ζ = 0": [0, 0, 0, 30, 35, 47, 48, 50, 63, 63, 80, 89, 98, 99, 101, 103, 108, 108, 111, 112, 113, 113, 114, 116, 143, 147, 153, 157, 158, 158, 159, 163, 167, 172, 172, 176, 217, 219, 219, 219, 220, 221, 236, 236, 238, 238, 238, 239, 240, 243, 250, 251, 272, 276, 284, 284, 346, 349, 349, 356, 366, 367, 371, 373, 379, 382, 386, 388, 389, 401, 409, 416], "ζ = 1/4*": [13, 28, 35, 41, 44, 44, 45, 45, 66, 69, 79, 86, 91, 92, 97, 98, 108, 109, 109, 109, 116, 116, 117, 117, 144, 148, 153, 154, 154, 157, 158, 160, 170, 175, 176, 176, 216, 216, 219, 219, 224, 225, 234, 235, 238, 239, 239, 239, 241, 243, 248, 249, 275, 278, 283, 283, 347, 349, 350, 354, 367, 367, 370, 372, 380, 384, 385, 388, 393, 402, 406, 413], "ζ = 1/2": [27, 27, 41, 41, 52, 52, 62, 62, 70, 70, 71, 71, 88, 88, 90, 90, 108, 108, 108, 108, 118, 118, 118, 118, 147, 147, 150, 150, 156, 156, 158, 158, 174, 174, 177, 177, 215, 215, 219, 219, 230, 230, 231, 231, 239, 239, 239, 239, 244, 244, 245, 245, 280, 280, 281, 281, 350, 350, 350, 350, 369, 369, 370, 370, 382, 382, 386, 386, 399, 399, 407, 407]}, "(0, 0, ζ)": {"ζ = 0": [0, 0, 0, 30, 35, 47, 47, 50, 63, 63, 79, 89, 98, 99, 101, 103, 108, 108, 109, 111, 112, 113, 113, 116, 143, 147, 154, 156, 157, 158, 159, 163, 167, 172, 172, 176, 217, 219, 219, 219, 220, 221, 236, 236, 238, 238, 238, 238, 240, 243, 250, 251, 272, 272, 284, 284, 346, 347, 349, 349, 366, 367, 371, 373, 379, 382, 386, 388, 389, 391, 415, 416], "ζ = 1/4*": [10, 12, 17, 29, 32, 43, 47, 49, 63, 64, 81, 88, 98, 99, 101, 102, 108, 108, 110, 112, 112, 113, 114, 116, 144, 147, 154, 156, 157, 157, 160, 163, 167, 171, 173, 175, 218, 219, 219, 220, 220, 220, 236, 236, 238, 238, 238, 238, 241, 242, 250, 251, 272, 272, 284, 284, 346, 347, 349, 349, 366, 367, 371, 372, 380, 382, 386, 387, 390, 391, 415, 416], "ζ = 1/2": [17, 17, 28, 28, 32, 32, 48, 48, 64, 64, 84, 84, 99, 99, 101, 101, 108, 108, 110, 110, 113, 113, 114, 114, 145, 145, 155, 155, 157, 157, 162, 162, 169, 169, 174, 174, 218, 218, 220, 220, 220, 220, 236, 236, 238, 238, 238, 238, 242, 242, 251, 251, 272, 272, 284, 284, 346, 346, 349, 349, 367, 367, 371, 371, 381, 381, 387, 387, 390, 390, 416, 416]}}, "density_of_states": {"bin_width_cm-1": 25, "percent_of_modes": [0, 5, 8, 9, 10, 4, 10, 2, 6, 12, 4, 5, 0, 3, 8, 10, 2]}, "mean_frequency_cm-1": 205, "mean_frequency_by_element_cm-1": {"Ge": 199, "As": 170, "S": 245}, "debye_temperature_of_the_mean_frequency_K": 392, "widest_gap_cm-1": 62, "branch_groups": [{"branches": 36, "range_cm-1": [0, 181], "kinetic_energy_percent": {"As": 34, "Ge": 34, "S": 31}}, {"branches": 16, "range_cm-1": [214, 257], "kinetic_energy_percent": {"As": 62, "Ge": 29}}, {"branches": 4, "range_cm-1": [272, 284], "kinetic_energy_percent": {"Ge": 59, "As": 39}}, {"branches": 4, "range_cm-1": [346, 358], "kinetic_energy_percent": {"S": 72, "Ge": 28}}, {"branches": 12, "range_cm-1": [366, 416], "kinetic_energy_percent": {"S": 71, "Ge": 29}}], "zero_point_energy_meV_per_atom": 38.0, "vibrational_free_energy_meV_per_atom": {"50 K": 37, "100 K": 34, "200 K": 16, "298 K": -12, "600 K": -138, "1000 K": -365}, "vibrational_entropy_J_per_K_mol_atoms": {"50 K": 3.9, "100 K": 10.8, "200 K": 22.7, "298 K": 31.3, "600 K": 47.8, "1000 K": 60.4}, "isochoric_heat_capacity_J_per_K_mol_atoms": {"50 K": 6.6, "100 K": 13.6, "200 K": 20.3, "298 K": 22.6, "600 K": 24.3, "1000 K": 24.7}, "isochoric_specific_heat_at_298_K_J_per_g_K": 0.377, "mean_on_site_force_constant_N_per_m": {"Ge": 224, "As": 154, "S": 145}, "rms_displacement_along_one_axis_at_298_K_Å": {"Ge": 0.107, "As": 0.109, "S": 0.131}, "rms_displacement_along_one_axis_at_0_K_Å": {"Ge": 0.043, "As": 0.044, "S": 0.058}, "rms_displacement_by_axis_at_298_K_Å": {"Ge": {"a": 0.093, "b": 0.093, "c": 0.131}, "As": {"a": 0.102, "b": 0.103, "c": 0.121}, "S": {"a": 0.135, "b": 0.129, "c": 0.128}}}, "ground_state": {"method": "r²SCAN+rVV10", "program": "dft", "energy_above_hull_meV_per_atom": 0, "magnetic_order": "none"}, "notes_on_the_results": {"notes": ["For the interpolation, each force constant, apart from the dipoles' part, which is summed by Ewald's method, is shared among its pair's periodic images, with weights that fall as the seventh power of their distance, and the shares are then adjusted to meet Born and Huang's conditions of rotational invariance and zero stress. That leaves the modes at the superlattice's own wavevectors as they were calculated.", "Calculated apart, the lowest mode is 23 cm⁻¹ at q = (1/5, 0, 0), where the interpolation gives 23.", "The optical frequencies at Γ are without the shift of the longitudinal modes, which takes none above the highest.", "The zone's boundary is listed only where a wave doubles the cell. The softest mode there has 42% of its kinetic energy on Ge, 40% on As and 19% on S.", "The displacements are rough, since they rest on long waves that slide layers, chains or molecules past one another.", "The dispersion's lines are in the reciprocal axes of the conventional cell, and run from Γ up to the wave that doubles the primitive cell. A point with * is interpolated, which is least sure for the lowest branches, and can make a real mode imaginary, or an imaginary one real. At ζ = 0 the longitudinal modes have their shift for that direction. On a superlattice under 10 Å across, a low mode with * can be off by half or more, as one was in our test of HfVGe."]}, "run_times": {"this_property": ["r²SCAN+rVV10 single point, 97 runs: from 19 s (24 atoms, 48 k-points) to 2.5 min (120 atoms, 8 k-points) on 16 vCPUs, summing to 98 min.", "r²SCAN DFPT permittivity and Born charges with their ground state (24 atoms, 36 k-points, further k-points of its own for the field's response): 81 s on 16 vCPUs (AMD EPYC).", "phonopy, phonon spectrum and thermal properties from given force constants (24 atoms): 9 s on 4 vCPUs (Intel Xeon).", "phonopy, phonon spectrum and thermal properties from given force constants (24 atoms): 45 s on 1 vCPU (Intel Xeon).", "phonopy, phonon density of states from given force constants (24 atoms): 6 s on 1 vCPU (Intel Xeon).", "phonopy, phonon dispersion from given force constants (24 atoms): 1 s on 1 vCPU (Intel Xeon).", "Together these used 27 vCPU-hours."]}}